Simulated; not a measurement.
{"formula": "BaAl2SiS6", "space_group": "P1", "property": "effective masses", "method": {"name": "r²SCAN without spin–orbit coupling or phonons, as the bare bands' conductivity masses, averaged over each edge's carriers at 300 K", "program": "The DFT code and BoltzTraP2 26.3.1", "known_error": "In our tests against HSE06 with spin–orbit coupling, r²SCAN's mean masses were 8% off for the electrons of 12 semiconductors and 13% off for the holes of nine, which were mostly too light."}, "notes": ["A carrier's mass is the harmonic mean over directions.", "The distance to the next band is the least at one k-point, among the states within 0.1 eV of the edge.", "Coordinates of k are in the reciprocal axes of the conventional cell.", "The remaining notes are on the crystal's structure and ground state.", "The gap in r²SCAN is typically 20 to 30% too narrow, by our tests."], "values": {"electron_mass_mₑ": 0.46, "electron_masses_by_direction_mₑ": {"at 16° from the normal to the ac plane": 0.38, "at 17° from [11−1]": 0.45, "at 19° from [101]": 0.61}, "electron_density_of_states_mass_mₑ": 0.46, "effective_density_of_conduction_states_at_300_K_per_cm3": 7.8e+18, "conduction_bottom_at": "zone-boundary point k = (0, 0.5, −0.5)", "distance_to_the_next_conduction_band_eV": 0.82, "hole_mass_mₑ": 2.3, "hole_masses_by_direction_mₑ": {"at 13° from [111]": 1.3, "at 12° from [10−1]": 2.9, "at 13° from [1−11]": 5.6}, "hole_density_of_states_mass_mₑ": 3.8, "effective_density_of_valence_states_at_300_K_per_cm3": 1.9e+20, "valence_top_at": "near k = (0.29, 0.29, 0.21)", "distance_to_the_next_valence_band_eV": 0.18}, "structure": {"cell": {"a": 6.157, "b": 6.241, "c": 6.398, "alpha": 99.28, "beta": 103.82, "gamma": 98.17}, "sites": [["Ba", "1a", 0, 0, 0], ["Al", "1a", 0.5247, 0.3865, 0.8238], ["Al", "1a", 0.7869, 0.5255, 0.4163], ["Si", "1a", 0.3699, 0.8133, 0.556], ["S", "1a", 0.1092, 0.5936, 0.2998], ["S", "1a", 0.2458, 0.1172, 0.5817], ["S", "1a", 0.4219, 0.7231, 0.8681], ["S", "1a", 0.5653, 0.2629, 0.1372], ["S", "1a", 0.6788, 0.858, 0.4637], ["S", "1a", 0.8582, 0.4332, 0.7454]], "relaxed_in": "r²SCAN", "starting_structure": "a guess, made by putting other elements into another crystal's structure, and relaxing or resizing it with learned potentials"}, "ground_state": {"method": "r²SCAN", "program": "dft", "energy_above_hull_meV_per_atom": 0, "magnetic_order": "none"}, "run_times": {"this_property": ["r²SCAN single point with band energies, 5 runs (10 atoms, 48 k-points): from 12 s (bands at 266 k-points) to 15 s (bands at 123 k-points) on 16 vCPUs (AMD EPYC), summing to 67 s.", "r²SCAN single point with band energies (10 atoms, 48 k-points, bands at 1 k-point): 11 s on 4 vCPUs (AMD EPYC).", "BoltzTraP2, band interpolation and Boltzmann transport (10 atoms, 4 bands, 643 irreducible k-points): 10 s on 4 vCPUs (AMD EPYC).", "Together these used 19 vCPU-minutes."]}}